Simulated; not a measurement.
{"material": "amorphous As₄₉Se₅₁", "family": "chalcogenide glasses", "design": {"Ge": 0, "As": 49, "Sb": 0, "Si": 0, "Ga": 0, "chalcogens": {"Se": 100}}, "nominal_atomic_percent": {"As": 49, "Se": 51.0}, "method": "One small cell of this glass, which a learned potential quenched from the melt. r²SCAN-D3 in the DFT code relaxed the atoms without spin, in a cell whose volume the potential had set, and HSE06 was run on the result. A gap lies between a cell's highest filled and lowest empty levels at Γ. The gap without tail states leaves about four orbitals per hundred atoms out of each band. The formation energy is from the elements' crystals, with no correction. The quench is many orders of magnitude faster than any real melt's, and the glass has no hydrogen or pores, so a deposited film may be denser or lighter. This composition may crystallise or unmix when it is really melted. In tests r²SCAN-D3 lowered the potential's resting cells by 20 to 75 meV/atom, so the potential's structures are approximate.", "check_against_measurements": "None of these values has been checked against measurements.", "atoms_in_the_cell": {"As": 40, "Se": 41}, "shows_crystalline_order": false, "formation_energy_ev_per_atom": -0.011, "r2scan_gap_ev": 0.817, "r2scan_gap_without_tail_states_ev": 1.621, "hse06_gap_ev": 1.175, "hse06_gap_without_tail_states_ev": 2.089, "relaxation": {"converged": true, "steps": 21, "energy_change_ev": -2.067, "largest_force_left_ev_per_angstrom": 0.04}, "structure_from_the_learned_potential": {"cubic_cell_side_angstrom": 13.432, "positions_angstrom": {"As": [[12.272, 8.984, 5.364], [11.234, 9.217, 12.697], [7.053, 10.541, 8.905], [5.405, 6.042, 11.048], [0.823, 4.599, 4.363], [1.232, 8.633, 2.304], [0.767, 11.513, 9.354], [0.984, 4.199, 0.922], [10.078, 0.491, 3.017], [5.364, 3.253, 6.498], [2.491, 0.16, 6.836], [5.169, 12.835, 2.743], [7.042, 2.645, 3.493], [1.51, 2.226, 4.245], [7.901, 6.675, 2.834], [4.096, 13.314, 12.621], [12.365, 0.803, 11.206], [11.278, 2.417, 4.076], [4.837, 11.519, 8.446], [8.649, 3.732, 11.034], [9.329, 8.766, 6.867], [7.869, 9.218, 0.299], [7.612, 5.418, 0.647], [7.413, 1.344, 12.824], [12.463, 6.312, 8.319], [0.423, 11.107, 11.836], [12.504, 6.02, 0.685], [11.129, 6.431, 10.473], [9.146, 3.47, 1.143], [6.946, 12.636, 0.87], [8.027, 11.935, 7.029], [5.754, 12.842, 6.512], [3.363, 10.489, 4.837], [2.066, 7.036, 10.539], [8.821, 0.039, 11.234], [1.745, 3.482, 7.826], [11.424, 10.363, 3.409], [7.482, 4.12, 5.463], [4.022, 5.894, 13.158], [3.344, 9.212, 10.499]], "Se": [[10.444, 7.396, 5.25], [11.274, 10.186, 7.204], [4.812, 2.286, 4.373], [0.743, 7.964, 8.751], [12.069, 12.644, 9.376], [8.124, 10.233, 5.355], [6.414, 8.371, 2.03], [2.238, 13.419, 9.257], [6.171, 1.377, 7.803], [2.404, 5.127, 2.606], [2.171, 5.229, 6.242], [13.149, 1.785, 2.694], [5.706, 11.458, 12.69], [2.402, 4.283, 12.41], [13.234, 7.783, 12.678], [5.524, 1.39, 11.375], [10.714, 13.326, 12.705], [5.431, 8.428, 11.438], [11.288, 12.495, 4.544], [3.777, 5.882, 9.276], [8.133, 0.713, 4.437], [10.501, 4.433, 2.892], [6.289, 5.954, 4.504], [3.523, 11.104, 2.471], [9.222, 5.443, 9.391], [10.421, 8.732, 10.471], [5.514, 4.319, 0.871], [9.82, 7.795, 0.623], [0.725, 13.346, 12.597], [4.132, 1.042, 1.347], [0.1, 10.791, 2.346], [5.439, 9.339, 7.646], [10.494, 3.864, 12.606], [1.438, 11.66, 5.858], [13.288, 4.221, 9.165], [2.526, 10.187, 12.543], [0.46, 1.702, 6.442], [9.469, 1.833, 9.763], [8.743, 11.151, 1.495], [2.166, 8.415, 4.546], [12.751, 7.229, 2.756]]}}, "structure_relaxed_by_dft": {"cubic_cell_side_angstrom": 13.432, "positions_angstrom": {"As": [[12.088, 8.786, 5.47], [11.266, 9.338, 12.914], [7.343, 10.047, 8.787], [5.226, 6.418, 11.49], [0.725, 4.112, 4.427], [1.426, 8.637, 2.482], [0.433, 11.772, 9.221], [0.565, 4.293, 0.858], [10.062, 0.139, 3.065], [5.802, 3.174, 6.658], [2.795, 0.003, 6.868], [5.028, 12.785, 2.624], [7.174, 2.505, 3.569], [1.493, 1.806, 4.24], [8.143, 6.512, 2.687], [4.137, 0.158, 12.301], [12.053, 1.326, 11.104], [11.261, 2.085, 4.027], [5.426, 11.575, 9.035], [8.694, 4.123, 10.963], [8.884, 8.269, 6.57], [7.59, 9.251, 0.277], [7.465, 5.126, 0.693], [7.397, 1.806, 12.325], [12.58, 6.449, 8.096], [0.037, 11.579, 11.692], [12.278, 6.22, 1.315], [11.481, 6.691, 10.359], [8.982, 3.139, 0.884], [7.003, 12.932, 1.034], [8.031, 11.513, 6.841], [5.775, 12.669, 6.813], [3.918, 10.328, 4.73], [1.822, 7.333, 10.408], [8.563, 0.616, 10.549], [1.652, 3.24, 7.852], [11.456, 10.201, 3.464], [7.941, 3.912, 5.479], [3.929, 6.02, 0.189], [3.028, 9.541, 10.569]], "Se": [[10.391, 7.138, 5.047], [10.744, 9.623, 7.364], [5.0, 2.294, 4.597], [1.064, 7.904, 8.21], [12.185, 0.001, 9.012], [7.89, 9.903, 5.058], [6.389, 8.018, 2.011], [2.443, 13.138, 9.218], [6.783, 1.205, 7.745], [2.182, 4.612, 2.582], [2.334, 4.732, 6.118], [13.146, 1.372, 2.697], [5.891, 11.993, 12.536], [2.184, 4.691, 12.574], [13.153, 7.815, 13.245], [5.251, 2.109, 11.374], [10.295, 0.089, 12.195], [4.956, 8.83, 11.808], [11.122, 12.209, 4.737], [3.745, 6.061, 9.676], [8.068, 0.411, 4.39], [10.296, 3.975, 2.912], [6.836, 5.909, 4.668], [3.893, 10.696, 2.338], [9.436, 6.045, 9.384], [11.293, 9.116, 10.497], [5.312, 4.268, 1.212], [9.494, 7.761, 0.051], [0.47, 0.425, 12.33], [3.81, 0.814, 1.235], [0.293, 10.737, 2.704], [5.156, 9.429, 8.011], [10.453, 4.127, 12.639], [1.976, 11.463, 5.849], [13.314, 4.293, 9.039], [1.97, 10.46, 12.571], [0.561, 1.342, 6.469], [9.545, 2.535, 9.371], [8.569, 11.118, 1.434], [2.624, 8.335, 4.634], [13.206, 7.115, 3.404]]}}, "run_times": ["a learned potential's quench at 0.5 K/ps in LAMMPS, 4 melts to a run, 4 runs (400 atoms): 6,264 to 7,382 s each on 4 vCPUs (AMD EPYC).", "a learned potential's quench of 6 small cells in LAMMPS (81 atoms): 332 s on 4 vCPUs (AMD EPYC).", "r²SCAN-D3 relaxation, 6 runs (81 to 82 atoms): 184 to 358 s each on 16 vCPUs (AMD EPYC, Intel Xeon).", "r²SCAN-D3 single point, 6 runs (81 to 82 atoms): 10 to 24 s each on 16 vCPUs (AMD EPYC, Intel Xeon).", "HSE06 single point, 6 runs (81 to 82 atoms): 26 to 76 s each on 16 vCPUs (AMD EPYC, Intel Xeon)."]}